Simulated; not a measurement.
{"material": "I4₁md NbAs(101) on P6₃mc BeO(11-20)", "family": "metals on semiconductors and insulators", "design": {"substrate": "BeO", "film": "NbAs", "fit": 1}, "method": "One abrupt interface between two stoichiometric slabs in vacuum, at 0 K, with the film strained to the substrate. Indices are on the axes of each space group's standard setting. Each crystal was relaxed beforehand in r²SCAN+rVV10 in VASP. The learned potential PET-MAD ranked its faces and endings, and with D3 chose the arrangement, and but for magnetic metals and some other magnets set the film's thinning and inner displacements and each slab's far face, which DFT holds as they are. r²SCAN+rVV10 in our DFT code (PAW, 480 eV, dipole correction) relaxed up to 6 Å on each side of the interface, and the same atoms of each slab alone, for up to three pairs of endings. The values are those of the pair with the highest work of separation less the cost of its two cuts, which is the potential's less what the bare slabs gain in DFT. Band edges are those of the unstrained bulk crystals in HSE06, plus any spin–orbit shift from r²SCAN in VASP, lined up by the atoms' potentials in each slab's middle, and followed to the interface along any field there.", "check_against_measurements": {"summary": "The barriers were compared with published measurements on 249 pairs, whatever face was measured and with a pair's two barriers related by its measured gap, and were 0.45 eV off for electrons and 0.53 for holes (root mean square), with the largest misses on wide gaps. Their differences between two substrates under one metal beat predicting none, though for electrons only narrowly without the gaps of over 5 eV, but those between two metals on one substrate didn't: they were 0.44 eV off against 0.38, though 70% of those measured at 0.2 eV or more had the right sign. The works were compared with those of 62 pairs, mostly from liquid drops on ceramics or glass and then raised by 28% (the median by which the solid metals' calculated surface energies exceed their liquids' measured surface tensions), and were 0.76 J/m² too high on average, most of all on nitrides, SiC and diamond, and their differences were worse than predicting none (1.04 against 0.54 J/m²). The dipole is unchecked. Where two metals' barriers were calculated to differ by 0.65 eV or more, the measured difference was typically a third of that, so a ranking of metals is the calculation's, and may not hold in real contacts. The 25 electron barriers that were calculated at 0.6 eV or less, with 1.5 eV or more for holes, were 0.5 eV too low on average. About a fifth of the library was added after this comparison: most of its magnets, ordered alloys and semimetals, every crystal of over 24 atoms, and those with Pr, Nd or a noble gas. Eleven electron barriers with those metals, seven of them Cr's, were then 0.77 eV off, or 0.43 without Cr on BN, which was 2.2 eV too low. Three more were stopped unfinished.", "properties": {"electron barrier": {"bar": "missed, with an error in a change of substrate of 0.63 eV, against a bar of 0.40 and 1.31 for predicting no change", "least_change_taken_as_resolved": "0.65 eV"}, "hole barrier": {"bar": "missed, with an error in a change of substrate of 0.80 eV, against a bar of 0.40 and 1.71 for predicting no change", "least_change_taken_as_resolved": "0.8 eV"}}, "failed": {"a barrier's change between two metals on one substrate": "an error of 0.44 eV, against a bar of 0.40 and 0.38 for predicting no change", "work of separation": "an error in a change of 1.04 J/m², against a bar of 0.45 and 0.54 for predicting no change"}}, "known_limit": "Against measurements of liquid metals on crystals with a gap, this method's works of separation did worse than predicting no change. They are those of ideal, clean faces, and can be many times the measured ones, above all on diamond, SiC and nitrides.", "warnings": ["Nothing tests how far the two crystals would react in time, or whether this interface could be grown. Other faces, endings or oxygen contents can give very different values."], "substrate": {"formula": "BeO", "space_group": "P6_3mc", "lattice_lengths_A": [2.689, 2.689, 4.366], "face": "(11-20)", "cells_in_the_ending": 1, "outer_planes_before_relaxing": "Be₂O₂, Be₂O₂ at 1.3 Å, Be₂O₂ at 2.7 Å", "on_the_relaxed_bare_face": "each element's outermost atom lies at a depth of 0.0 Å for O and 0.2 Å for Be", "hse06_gap_eV": 9.59, "r2scan_rvv10_gap_without_spin_orbit_coupling_eV": 8.51, "spin_orbit_coupling_included": false, "bare_ionisation_energy_eV": 8.56, "bare_electron_affinity_eV": -1.03}, "film": {"formula": "NbAs", "space_group": "I4_1md", "lattice_lengths_A": [3.454, 3.454, 11.718], "face": "(101)", "cells_in_the_ending": 1, "outer_planes_before_relaxing": "As, Nb at 0.6 Å, Nb at 1.4 Å, As at 2.5 Å", "on_the_relaxed_bare_face": "each element's outermost atom lies at a depth of 0.0 Å for As and 0.6 Å for Nb", "note": "The lattice lengths are the unstrained crystal's, and the bare levels the strained film's.", "bare_work_function_eV": 4.52}, "fit": "3 cells of NbAs(101) on 3 of BeO(11-20), with [11-1] along [1-101], in 61.0 Å² and 192 atoms; the film is strained by +0.9% and −4.5% in the plane and +2.2% along its normal", "values": {"electron_barrier_eV": 4.99, "hole_barrier_eV": 4.61, "work_of_separation_J_per_m2": 0.59, "shortest_distance_across_A": 2.37, "interface_dipole_eV": 0.56}, "standard_errors": {}, "definitions": {"electron_barrier_eV": "The substrate's conduction edge less the Fermi level.", "hole_barrier_eV": "The Fermi level less the substrate's valence edge.", "work_of_separation_J_per_m2": "The energy to part the interface into two relaxed slabs, with the film still strained.", "shortest_distance_across_A": "The shortest distance between an atom of the substrate and one of the film.", "interface_dipole_eV": "How far joining raises the film's levels against the substrate's, from where a common vacuum level puts them."}, "search": ["the learned potential PET-MAD, with D3's dispersion, relaxed 32 placings of 2 pairs of endings, and has a work of separation of 0.78 J/m² for this one", "BeO ends, before relaxing and in one cell of its face, in Be₂O₂, Be₂O₂ at 1.3 Å, Be₂O₂ at 2.7 Å", "NbAs ends, before relaxing and in one cell of its face, in As, Nb at 0.6 Å, Nb at 1.4 Å, As at 2.5 Å"], "other_endings": ["in the same DFT with NbAs ending in As, As at 0.8 Å, Nb at 1.4 Å, Nb at 2.2 Å, which ranks 0.43 J/m² behind: electron barrier 6.56 eV, hole barrier 3.03 eV, dipole −0.05 eV and work of separation 0.35 J/m², with a bare work function of 5.48 eV for NbAs and As–Be nearest across (its joined cell's furthest atom, of Be, moved 0.31 Å)"], "bonding": "shortest distance across 2.37 Å (Nb–O, the film's atom first); contacts within 1.17 times their covalent radii and 0.7 Å of both atoms' shortest: Nb–O 4.9 per nm² at 2.37–2.45 Å, As–Be 3.3 per nm² at 2.39–2.42 Å, Nb–Be 4.9 per nm² at 2.78–2.93 Å", "structure": {"cell_A": [[4.366, 4.657, 0.0], [-8.732, 4.657, 0.0], [0.0, 0.0, 43.2]], "symbols": "Be Be O O Be Be O O Be Be O O Be Be O O Be Be O O Be Be O O Be Be O O Be Be O O Be Be O O Be Be O O Be Be O O Be Be O O Be Be O O Be Be O O Be Be O O Be Be O O Be Be O O Be Be O O Be Be O O Be Be O O Be Be O O Be Be O O Be Be O O Be Be O O Be Be O O Be Be O O Be Be O O Be Be O O Be Be O O Be Be O O Be Be O O Be Be O O Be Be O O Be Be O O Be Be O O Be Be O O As Nb Nb As As Nb Nb As As Nb Nb As As Nb Nb As As Nb Nb As As Nb Nb As As Nb Nb As As Nb Nb As As Nb Nb As As Nb Nb As As Nb Nb As As Nb Nb As", "substrate_atoms": 144, "positions_from_the_learned_potential_A": [[-0.11, 5.27, 7.16], [-6.66, 4.05, 7.16], [-1.61, 5.41, 6.98], [-3.79, 8.56, 6.98], [-4.36, 3.09, 8.24], [-2.18, 6.23, 8.24], [-1.65, 7.77, 8.27], [-3.83, 6.21, 8.27], [-0.0, 5.43, 9.65], [-6.55, 3.89, 9.65], [-1.65, 5.44, 9.63], [-3.83, 8.53, 9.63], [-4.37, 3.1, 10.97], [-2.18, 6.21, 10.97], [-1.65, 7.76, 10.97], [-3.83, 6.21, 10.97], [-0.0, 5.43, 12.31], [-6.55, 3.88, 12.31], [-1.65, 5.43, 12.31], [-3.83, 8.54, 12.31], [-4.37, 3.1, 13.66], [-2.18, 6.21, 13.66], [-1.65, 7.76, 13.66], [-3.83, 6.21, 13.66], [-0.0, 5.43, 15.0], [-6.55, 3.88, 15.0], [-1.65, 5.43, 15.0], [-3.83, 8.54, 15.0], [-4.37, 3.1, 16.35], [-2.18, 6.21, 16.35], [-1.65, 7.76, 16.35], [-3.83, 6.21, 16.35], [0.0, 5.43, 17.67], [-6.55, 3.88, 17.68], [-1.64, 5.43, 17.69], [-3.83, 8.53, 17.69], [-4.38, 3.1, 19.02], [-2.19, 6.21, 18.98], [-1.65, 7.76, 19.05], [-3.82, 6.2, 19.04], [-0.01, 5.39, 20.37], [-6.55, 3.91, 20.4], [-1.63, 5.39, 20.35], [-3.82, 8.57, 20.36], [-4.45, 3.02, 21.63], [-2.21, 6.3, 21.46], [-1.64, 7.72, 21.73], [-3.73, 6.34, 21.65], [-4.47, 5.27, 7.16], [2.07, 4.05, 7.16], [-5.98, 5.41, 6.98], [0.57, 3.9, 6.98], [-4.36, 7.75, 8.24], [-6.55, 6.23, 8.24], [2.72, 3.11, 8.27], [0.54, 1.55, 8.27], [-4.37, 5.43, 9.65], [2.18, 3.89, 9.65], [-6.02, 5.44, 9.63], [0.53, 3.88, 9.63], [-4.37, 7.76, 10.97], [-6.55, 6.21, 10.97], [2.72, 3.1, 10.97], [0.53, 1.55, 10.97], [-4.37, 5.43, 12.31], [2.18, 3.88, 12.31], [-6.02, 5.43, 12.31], [0.53, 3.88, 12.31], [-4.37, 7.76, 13.66], [-6.55, 6.21, 13.66], [2.72, 3.1, 13.66], [0.53, 1.55, 13.66], [-4.37, 5.43, 15.0], [2.18, 3.88, 15.0], [-6.02, 5.43, 15.0], [0.53, 3.88, 15.0], [-4.37, 7.76, 16.35], [-6.55, 6.21, 16.35], [2.72, 3.1, 16.35], [0.53, 1.55, 16.35], [-4.37, 5.43, 17.68], [2.18, 3.88, 17.67], [-6.01, 5.43, 17.7], [0.54, 3.89, 17.69], [-4.37, 7.76, 19.0], [-6.55, 6.21, 19.01], [2.72, 3.1, 19.04], [0.53, 1.55, 19.0], [-4.36, 5.43, 20.39], [2.17, 3.9, 20.37], [-5.98, 5.45, 20.4], [0.54, 3.88, 20.38], [-4.41, 7.74, 21.56], [-6.59, 6.3, 21.62], [2.77, 3.17, 21.7], [0.61, 1.57, 21.56], [-0.11, 0.61, 7.16], [-2.29, 4.05, 7.16], [2.76, 5.41, 6.98], [-3.79, 3.9, 6.98], [0.0, 3.09, 8.24], [-2.18, 1.57, 8.24], [-1.65, 3.11, 8.27], [0.54, 6.21, 8.27], [-0.0, 0.77, 9.65], [-2.19, 3.89, 9.65], [2.72, 5.44, 9.63], [-3.83, 3.88, 9.63], [-0.0, 3.1, 10.97], [-2.18, 1.55, 10.97], [-1.65, 3.1, 10.97], [0.53, 6.21, 10.97], [-0.0, 0.78, 12.31], [-2.18, 3.88, 12.31], [2.72, 5.43, 12.31], [-3.83, 3.88, 12.31], [-0.0, 3.1, 13.66], [-2.18, 1.55, 13.66], [-1.65, 3.1, 13.66], [0.53, 6.21, 13.66], [-0.0, 0.78, 15.0], [-2.18, 3.88, 15.0], [2.72, 5.43, 15.0], [-3.83, 3.88, 15.0], [-0.0, 3.1, 16.35], [-2.18, 1.55, 16.35], [-1.65, 3.1, 16.35], [0.53, 6.21, 16.35], [-0.0, 0.77, 17.66], [-2.19, 3.88, 17.66], [2.72, 5.43, 17.69], [-3.83, 3.88, 17.71], [-0.01, 3.1, 18.98], [-2.19, 1.55, 19.0], [-1.65, 3.1, 19.0], [0.53, 6.21, 19.06], [0.0, 0.78, 20.34], [-2.19, 3.85, 20.35], [2.7, 5.41, 20.38], [-3.84, 3.88, 20.44], [-0.09, 2.94, 21.51], [-2.27, 1.61, 21.57], [-1.63, 2.98, 21.56], [0.51, 6.2, 21.8], [-2.75, 3.85, 36.22], [-1.76, 5.74, 34.91], [-4.46, 4.19, 34.2], [-2.47, 7.9, 33.63], [-2.35, 4.63, 32.73], [-1.22, 6.73, 31.62], [-4.0, 5.05, 30.79], [-6.36, 4.13, 30.2], [-1.87, 5.52, 29.37], [-5.12, 2.95, 28.24], [-3.52, 5.93, 27.4], [-2.96, 3.47, 26.9], [-1.4, 6.42, 25.94], [-4.57, 3.84, 24.92], [-3.05, 6.97, 23.89], [-2.41, 4.49, 23.65], [0.16, 2.3, 36.22], [1.15, 4.19, 34.91], [-1.55, 2.63, 34.2], [0.44, 6.35, 33.63], [0.56, 3.08, 32.73], [1.69, 5.18, 31.62], [-1.09, 3.49, 30.79], [-3.45, 2.58, 30.2], [1.04, 3.97, 29.37], [-2.21, 1.4, 28.25], [-0.61, 4.4, 27.41], [-0.07, 1.92, 26.89], [1.53, 4.88, 25.97], [-1.72, 2.33, 24.92], [0.0, 5.49, 23.92], [0.45, 3.04, 23.84], [-5.67, 5.4, 36.22], [-4.67, 7.29, 34.91], [-7.37, 5.74, 34.2], [3.35, 4.79, 33.63], [-5.26, 6.18, 32.73], [-4.13, 8.28, 31.62], [-6.91, 6.6, 30.79], [-0.54, 1.03, 30.2], [-4.78, 7.08, 29.37], [-8.03, 4.5, 28.24], [2.3, 2.82, 27.4], [-5.9, 5.01, 26.85], [-4.3, 7.94, 25.97], [-7.61, 5.41, 24.92], [2.88, 3.74, 23.97], [-5.47, 5.81, 23.67]], "relaxed_positions_A": [[-0.11, 5.27, 7.16], [-6.66, 4.05, 7.16], [-1.61, 5.41, 6.98], [-3.79, 8.56, 6.98], [-4.36, 3.09, 8.24], [-2.18, 6.23, 8.24], [-1.65, 7.77, 8.27], [-3.83, 6.21, 8.27], [-0.0, 5.43, 9.65], [-6.55, 3.89, 9.65], [-1.65, 5.44, 9.63], [-3.83, 8.53, 9.63], [-4.37, 3.1, 10.97], [-2.18, 6.21, 10.97], [-1.65, 7.76, 10.97], [-3.83, 6.21, 10.97], [-0.0, 5.43, 12.31], [-6.55, 3.88, 12.31], [-1.65, 5.43, 12.31], [-3.83, 8.54, 12.31], [-4.37, 3.1, 13.66], [-2.18, 6.21, 13.66], [-1.65, 7.76, 13.66], [-3.83, 6.21, 13.66], [-0.0, 5.43, 15.0], [-6.55, 3.88, 15.0], [-1.65, 5.43, 15.0], [-3.83, 8.54, 15.0], [-4.37, 3.1, 16.35], [-2.18, 6.21, 16.35], [-1.65, 7.76, 16.35], [-3.83, 6.21, 16.35], [0.0, 5.44, 17.7], [-6.55, 3.88, 17.7], [-1.64, 5.44, 17.68], [-3.83, 8.53, 17.69], [-4.37, 3.11, 19.04], [-2.18, 6.21, 19.0], [-1.65, 7.77, 19.04], [-3.82, 6.2, 19.04], [-0.0, 5.4, 20.41], [-6.53, 3.92, 20.43], [-1.64, 5.41, 20.36], [-3.81, 8.56, 20.37], [-4.43, 3.0, 21.65], [-2.21, 6.33, 21.48], [-1.6, 7.72, 21.7], [-3.72, 6.35, 21.68], [-4.47, 5.27, 7.16], [2.07, 4.05, 7.16], [-5.98, 5.41, 6.98], [0.57, 3.9, 6.98], [-4.36, 7.75, 8.24], [-6.55, 6.23, 8.24], [2.72, 3.11, 8.27], [0.54, 1.55, 8.27], [-4.37, 5.43, 9.65], [2.18, 3.89, 9.65], [-6.02, 5.44, 9.63], [0.53, 3.88, 9.63], [-4.37, 7.76, 10.97], [-6.55, 6.21, 10.97], [2.72, 3.1, 10.97], [0.53, 1.55, 10.97], [-4.37, 5.43, 12.31], [2.18, 3.88, 12.31], [-6.02, 5.43, 12.31], [0.53, 3.88, 12.31], [-4.37, 7.76, 13.66], [-6.55, 6.21, 13.66], [2.72, 3.1, 13.66], [0.53, 1.55, 13.66], [-4.37, 5.43, 15.0], [2.18, 3.88, 15.0], [-6.02, 5.43, 15.0], [0.53, 3.88, 15.0], [-4.37, 7.76, 16.35], [-6.55, 6.21, 16.35], [2.72, 3.1, 16.35], [0.53, 1.55, 16.35], [-4.37, 5.43, 17.7], [2.19, 3.88, 17.7], [-6.01, 5.43, 17.69], [0.54, 3.89, 17.69], [-4.36, 7.76, 19.03], [-6.55, 6.21, 19.04], [2.72, 3.11, 19.04], [0.53, 1.55, 19.0], [-4.35, 5.44, 20.44], [2.17, 3.9, 20.41], [-5.97, 5.45, 20.4], [0.54, 3.89, 20.38], [-4.41, 7.75, 21.61], [-6.59, 6.31, 21.65], [2.77, 3.17, 21.73], [0.61, 1.58, 21.57], [-0.11, 0.61, 7.16], [-2.29, 4.05, 7.16], [2.76, 5.41, 6.98], [-3.79, 3.9, 6.98], [0.0, 3.09, 8.24], [-2.18, 1.57, 8.24], [-1.65, 3.11, 8.27], [0.54, 6.21, 8.27], [-0.0, 0.77, 9.65], [-2.19, 3.89, 9.65], [2.72, 5.44, 9.63], [-3.83, 3.88, 9.63], [-0.0, 3.1, 10.97], [-2.18, 1.55, 10.97], [-1.65, 3.1, 10.97], [0.53, 6.21, 10.97], [-0.0, 0.78, 12.31], [-2.18, 3.88, 12.31], [2.72, 5.43, 12.31], [-3.83, 3.88, 12.31], [-0.0, 3.1, 13.66], [-2.18, 1.55, 13.66], [-1.65, 3.1, 13.66], [0.53, 6.21, 13.66], [-0.0, 0.78, 15.0], [-2.18, 3.88, 15.0], [2.72, 5.43, 15.0], [-3.83, 3.88, 15.0], [-0.0, 3.1, 16.35], [-2.18, 1.55, 16.35], [-1.65, 3.1, 16.35], [0.53, 6.21, 16.35], [-0.0, 0.77, 17.68], [-2.19, 3.88, 17.68], [2.71, 5.43, 17.69], [-3.84, 3.88, 17.7], [-0.0, 3.1, 19.01], [-2.18, 1.55, 19.03], [-1.65, 3.1, 18.99], [0.53, 6.21, 19.06], [0.01, 0.78, 20.38], [-2.19, 3.85, 20.37], [2.7, 5.42, 20.39], [-3.83, 3.88, 20.43], [-0.09, 2.95, 21.54], [-2.27, 1.61, 21.63], [-1.64, 3.0, 21.55], [0.51, 6.17, 21.81], [-2.81, 3.77, 36.31], [-1.81, 5.66, 34.99], [-4.51, 4.11, 34.29], [-2.52, 7.82, 33.72], [-2.4, 4.55, 32.82], [-1.27, 6.65, 31.7], [-4.05, 4.97, 30.87], [-6.41, 4.05, 30.29], [-1.92, 5.45, 29.45], [-5.17, 2.87, 28.31], [-3.57, 5.85, 27.47], [-3.02, 3.39, 26.98], [-1.44, 6.35, 25.98], [-4.61, 3.79, 25.01], [-3.19, 6.8, 24.03], [-2.49, 4.35, 23.75], [0.1, 2.22, 36.31], [1.1, 4.11, 34.99], [-1.6, 2.55, 34.29], [0.39, 6.27, 33.72], [0.51, 3.0, 32.82], [1.64, 5.1, 31.7], [-1.14, 3.41, 30.87], [-3.5, 2.5, 30.29], [0.99, 3.89, 29.45], [-2.26, 1.32, 28.33], [-0.66, 4.32, 27.49], [-0.13, 1.84, 26.99], [1.48, 4.79, 26.04], [-1.78, 2.22, 25.02], [-0.03, 5.39, 24.0], [0.37, 2.91, 23.92], [-5.72, 5.32, 36.31], [-4.72, 7.22, 34.99], [-7.42, 5.66, 34.29], [3.3, 4.72, 33.72], [-5.31, 6.11, 32.82], [-4.19, 8.2, 31.7], [-6.96, 6.52, 30.87], [-0.59, 0.95, 30.29], [-4.84, 7.0, 29.45], [-8.08, 4.42, 28.32], [2.24, 2.74, 27.49], [-5.95, 4.92, 26.96], [-4.38, 7.87, 26.04], [-7.65, 5.32, 25.05], [2.81, 3.66, 24.05], [-5.58, 5.71, 23.72]], "largest_force_eV_per_A": 0.06}, "run_times": ["structure search with the learned potential PET-MAD and D3 (192 atoms): 783 s on 16 vCPUs (AMD EPYC).", "r²SCAN+rVV10 potentials and edges of a bulk crystal in our DFT code (4 atoms): 3 s on 16 vCPUs (AMD EPYC).", "HSE06 band edges of a bulk crystal in our DFT code (4 atoms): 4 s on 16 vCPUs (AMD EPYC).", "r²SCAN+rVV10 relaxation of a slab in our DFT code, 5 runs (48 to 192 atoms): 83 to 919 s each on 16 vCPUs (AMD EPYC, Intel Xeon).", "r²SCAN+rVV10 single point of a slab in our DFT code, 5 runs (48 to 192 atoms): 54 to 497 s each on 16 vCPUs (AMD EPYC, Intel Xeon)."]}